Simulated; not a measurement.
{"series": "The size of an interstitial N in crystals with a gap, at the charge +3", "what_changes": "the host", "about": "These values are gathered from the members' own records, and the series may have further members that aren't given here. A pair of members is compared in the methods that have both. The methods disagree on it if two put it in opposite orders, each by more than any stated margin, and it's otherwise too close to tell if one is within that margin. Signs are counted likewise. A percentage is null where the mean size is within the margin. Agreement between methods doesn't show that they're right.", "quantities": [{"quantity": "the relaxation volume with the Fermi level tied to the conduction band's edge, in Å³", "methods_and_checks": ["Plane-wave PAW DFT, from supercells' stresses, with each method on its own lattice. Against measurements, and as a share of their mean size, HSE06 missed the volumes of 12 dopants in Si, Ge, GaAs and diamond by 20% on average, the pressure shifts of 16 levels in Si, Ge, GaAs and InP by 19%, and the traceless dipoles of 6 defects in Si and diamond by 26%, with every clear sign right. Most of those levels' shifts are largely the band's own. No other host was checked, and so no oxide or nitride."], "members": [{"member": "bixbyite In2O3", "HSE06": 35.6, "DD-r²SCAN": 33.5, "r²SCAN": 33.7}, {"member": "monoclinic HfO2", "HSE06": 8.5, "DD-r²SCAN": 9.8, "r²SCAN": 9.3}], "agreement": {"margin": 0.7, "all methods": {"on_each_member's_sign": {"agree": 2, "disagree": 0}, "on_each_pair's_order": {"agree": 1, "disagree": 0}}, "DD-r²SCAN against HSE06": {"on_each_member's_sign": {"agree": 2, "disagree": 0}, "on_each_pair's_order": {"agree": 1, "disagree": 0}, "mean_difference": -0.4, "mean_absolute_difference_as_percent_of_the_mean_size": 7.7, "mean_absolute_difference_in_changes_between_members_as_percent_of_their_mean_size": 12.5}, "r²SCAN against HSE06": {"on_each_member's_sign": {"agree": 2, "disagree": 0}, "on_each_pair's_order": {"agree": 1, "disagree": 0}, "mean_difference": -0.55, "mean_absolute_difference_as_percent_of_the_mean_size": 6.1, "mean_absolute_difference_in_changes_between_members_as_percent_of_their_mean_size": 10.0}}}]}